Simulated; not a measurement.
{"formula": "Fr2Cu2HfSe4", "space_group": "C222", "property": "effective masses", "method": {"name": "r²SCAN+rVV10 without spin–orbit coupling or phonons, as the bare bands' conductivity masses, averaged over each edge's carriers at 300 K", "program": "The DFT code and BoltzTraP2 26.3.1"}, "notes": ["A carrier's mass is the harmonic mean over directions.", "The distance to the next band is the least at one k-point, among the states within 0.1 eV of the edge.", "Coordinates of k are in the reciprocal axes of the conventional cell.", "The remaining notes are on the crystal's structure and ground state.", "Nearly all the compounds of Fr from which the hull is built are copies of like elements' compounds, so a missing competing phase is likelier than usual.", "r²SCAN+rVV10 puts Cu's and Ag's filled d levels too high, so such a compound's gap is typically 0.6 to 1.1 eV too narrow, and can close."], "caution": "Some of these results are doubtful; see the notes after them.", "structure": {"cell": {"a": 5.932, "b": 14.67, "c": 5.935}, "sites": [["Fr", "4k", 0.25, 0.25, 0.2579], ["Cu", "2a", 0, 0, 0], ["Cu", "2c", 0.5, 0, 0.5], ["Hf", "2b", 0, 0.5, 0], ["Se", "8l", 0.2511, 0.4071, 0.7499]], "relaxed_in": "r²SCAN+rVV10", "starting_structure": "a guess, made by putting other elements into another crystal's structure, with its cell estimated from like compounds, by learned potentials and a fit to DFT's volumes"}, "values": {"electron_mass_mₑ": 0.56, "electron_masses_by_direction_mₑ": {"along a": 0.41, "along c": 0.55, "along b": 0.88}, "electron_density_of_states_mass_mₑ": 0.57, "effective_density_of_conduction_states_at_300_K_per_cm3": 1.1e+19, "conduction_bottom_at": "zone-boundary point k = (0, 1, 0)", "distance_to_the_next_conduction_band_eV": 0.5, "hole_mass_mₑ": 3.3, "hole_masses_by_direction_mₑ": {"along b": 2.4, "along a": 3.2, "along c": 5.7}, "hole_density_of_states_mass_mₑ": 5.6, "effective_density_of_valence_states_at_300_K_per_cm3": 3.3e+20, "valence_top_at": "near k = (0, 0, 0.2)", "distance_to_the_next_valence_band_eV": 0.0}, "ground_state": {"method": "r²SCAN+rVV10", "program": "dft", "energy_above_hull_meV_per_atom": 3, "magnetic_order": "none"}, "notes_on_the_results": {"notes": ["HSE06 puts the valence top at zone-boundary point k = (0, 0, 0.5), so the holes' masses may differ from these."], "on_the_method": {"known_error": "We have no test on bands as narrow as its holes', whose masses depend strongly on the functional, and whose real carriers often hop as small polarons, while in our tests the electrons' masses of 12 semiconductors were 8% off HSE06's."}}, "run_times": {"this_property": ["r²SCAN+rVV10 single point with band energies, 2 runs (9 atoms, 36 k-points): 72 s (bands at 1 k-point) and 1.8 min (bands at 42 k-points) on 4 vCPUs (Intel Xeon).", "r²SCAN+rVV10 single point with band energies, 5 runs (9 atoms, 36 k-points): from 42 s (bands at 74 k-points) to 77 s (bands at 320 k-points) on 16 vCPUs (Intel Xeon), summing to 5.3 min.", "BoltzTraP2, band interpolation and Boltzmann transport (9 atoms, 4 bands, 596 irreducible k-points): 19 s on 4 vCPUs (AMD EPYC).", "Together these used 99 vCPU-minutes."]}}